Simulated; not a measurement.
{"series": "Ordered monolayers: R = pentafluorophenyl; bare anatase TiO₂(101); 2.07 molecules per nm²", "what_changes": "the head", "about": "These values are gathered from the members' own records, and the series may have further members that aren't given here. A pair of members is compared in the methods that have both. The methods disagree on it if two put it in opposite orders, each by more than any stated margin, and it's otherwise too close to tell if one is within that margin. Signs are counted likewise. A percentage is null where the mean size is within the margin. Agreement between methods doesn't show that they're right.", "quantities": [{"quantity": "the energy of the equation, per molecule, in eV", "methods_and_checks": ["Plane-wave PAW DFT in VASP 6.6.1, at 0 K with no vibrations. rev-vdW-DF2 relaxed the structures, and r²SCAN+rVV10, optB88-vdW and BEEF-vdW are single points on those. These calculations missed our marks against measured monolayers, as their changes of work function are off by 69 to 87%, mostly too negative, and their energies are unchecked. A second, harder search of 55 random layers found a packing over 0.1 eV lower for 3 of them, by up to 0.3 eV (16%). It moved their changes of work function, which depend strongly on the packing, by about 0.14 eV (12%) on average, and by up to 1.6 eV."], "members": [{"member": "R–COOH → RCOO* + H*", "rev-vdW-DF2": -1.63, "r²SCAN+rVV10": -1.9, "optB88-vdW": -1.92, "BEEF-vdW": -1.21}, {"member": "R–SH → RS* + H*", "rev-vdW-DF2": -1.0, "r²SCAN+rVV10": -1.25, "optB88-vdW": -1.25, "BEEF-vdW": -0.68}], "agreement": {"margin": 0.1, "all methods": {"on_each_member's_sign": {"agree": 2, "disagree": 0}, "on_each_pair's_order": {"agree": 1, "disagree": 0}}, "r²SCAN+rVV10 against rev-vdW-DF2": {"on_each_member's_sign": {"agree": 2, "disagree": 0}, "on_each_pair's_order": {"agree": 1, "disagree": 0}, "mean_difference": -0.26, "mean_absolute_difference_as_percent_of_the_mean_size": 19.8, "mean_absolute_difference_in_changes_between_members_as_percent_of_their_mean_size": 3.2}, "optB88-vdW against rev-vdW-DF2": {"on_each_member's_sign": {"agree": 2, "disagree": 0}, "on_each_pair's_order": {"agree": 1, "disagree": 0}, "mean_difference": -0.27, "mean_absolute_difference_as_percent_of_the_mean_size": 20.5, "mean_absolute_difference_in_changes_between_members_as_percent_of_their_mean_size": 6.3}, "BEEF-vdW against rev-vdW-DF2": {"on_each_member's_sign": {"agree": 2, "disagree": 0}, "on_each_pair's_order": {"agree": 1, "disagree": 0}, "mean_difference": 0.37, "mean_absolute_difference_as_percent_of_the_mean_size": 28.1, "mean_absolute_difference_in_changes_between_members_as_percent_of_their_mean_size": 15.9}}}, {"quantity": "the change of work function, in eV", "methods_and_checks": ["Plane-wave PAW DFT in VASP 6.6.1, at 0 K with no vibrations. rev-vdW-DF2 relaxed the structures, and r²SCAN+rVV10, optB88-vdW and BEEF-vdW are single points on those. These calculations missed our marks against measured monolayers, as their changes of work function are off by 69 to 87%, mostly too negative, and their energies are unchecked. A second, harder search of 55 random layers found a packing over 0.1 eV lower for 3 of them, by up to 0.3 eV (16%). It moved their changes of work function, which depend strongly on the packing, by about 0.14 eV (12%) on average, and by up to 1.6 eV."], "members": [{"member": "R–COOH → RCOO* + H*", "rev-vdW-DF2": -0.58, "r²SCAN+rVV10": -0.57, "optB88-vdW": -0.57, "BEEF-vdW": -0.51}, {"member": "R–SH → RS* + H*", "rev-vdW-DF2": 0.39, "r²SCAN+rVV10": 0.45, "optB88-vdW": 0.39, "BEEF-vdW": 0.45}], "agreement": {"margin": 0.3, "all methods": {"on_each_member's_sign": {"agree": 2, "disagree": 0}, "on_each_pair's_order": {"agree": 1, "disagree": 0}}, "r²SCAN+rVV10 against rev-vdW-DF2": {"on_each_member's_sign": {"agree": 2, "disagree": 0}, "on_each_pair's_order": {"agree": 1, "disagree": 0}, "mean_difference": 0.035, "mean_absolute_difference_as_percent_of_the_mean_size": 7.2, "mean_absolute_difference_in_changes_between_members_as_percent_of_their_mean_size": 5.2}, "optB88-vdW against rev-vdW-DF2": {"on_each_member's_sign": {"agree": 2, "disagree": 0}, "on_each_pair's_order": {"agree": 1, "disagree": 0}, "mean_difference": 0.005, "mean_absolute_difference_as_percent_of_the_mean_size": 1.0, "mean_absolute_difference_in_changes_between_members_as_percent_of_their_mean_size": 1.0}, "BEEF-vdW against rev-vdW-DF2": {"on_each_member's_sign": {"agree": 2, "disagree": 0}, "on_each_pair's_order": {"agree": 1, "disagree": 0}, "mean_difference": 0.065, "mean_absolute_difference_as_percent_of_the_mean_size": 13.4, "mean_absolute_difference_in_changes_between_members_as_percent_of_their_mean_size": 1.0}}}]}